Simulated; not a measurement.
{"material": "R-3m Bi₂Se₃(0001) on Pnnm FeP₂(010)", "family": "junctions of semiconductors and insulators", "design": {"substrate": "FeP2", "film": "Bi2Se3", "fit": 1}, "method": "One abrupt interface between two stoichiometric slabs in vacuum, at 0 K, with the film strained to the substrate. Indices are on the axes of each space group's standard setting. Each crystal was relaxed beforehand in r²SCAN+rVV10 in VASP. The learned potential PET-MAD ranked its faces and endings, and with D3 chose the arrangement, and but for magnetic metals and some other magnets set the film's thinning and inner displacements and each slab's far face, which DFT holds as they are. r²SCAN+rVV10 in our DFT code (PAW, 480 eV, dipole correction) relaxed up to 6 Å on each side of the interface, and the same atoms of each slab alone, for up to three pairs of endings. The values are those of the pair with the highest work of separation less the cost of its two cuts, which is the potential's less what the bare slabs gain in DFT. Band edges are those of the unstrained bulk crystals in HSE06, plus any spin–orbit shift, lined up by the atoms' potentials in each slab's middle, and followed to the interface along any field there. The spin–orbit shifts of Bi₂Se₃ are HSE06's own, on that build. They're how far the whole zone's edges move, against the mean potential, when the coupling is turned on.", "check_against_measurements": {"summary": "The valence offsets were compared with published measurements on 103 pairs, whatever face was measured, and the conduction offsets on 40, many of them derived from measured gaps. They were 0.91 and 0.93 eV off (root mean square). Half of the valence offsets were within 0.38 eV, but 19 missed by over 1 eV, and the worst by 3.9 eV. Sorted afterwards, those with a face that is said to be made neutral by a partly filled plane, or with a warning of a field, did no better than predicting no change, and those with a gap of over 6 eV were about 1.2 eV off. The work and the dipole are unchecked. About a fifth of the library was added after this comparison: most of its magnets, ordered alloys and semimetals, every crystal of over 24 atoms, and those with Pr, Nd or a noble gas.", "properties": {"valence offset": {"bar": "missed, with a mean error in a change of 0.92 eV, against a bar of 0.35 and 1.76 for predicting no change", "least_change_taken_as_resolved": "0.95 eV"}, "conduction offset": {"bar": "missed, with a mean error in a change of 0.70 eV, against a bar of 0.35 and 1.42 for predicting no change", "least_change_taken_as_resolved": "0.95 eV"}}}, "known_limit": "Our DFT code often warns that a k-mesh, which is shifted off Γ, lacks the crystal's symmetry. For 107 bulk crystals with that warning, the HSE06 gaps were within 0.1 eV of VASP's. Its effect on the slabs is untested.", "warnings": ["Nothing tests how far the two crystals would react in time, or whether this interface could be grown. Other faces, endings or oxygen contents can give very different values."], "caution": "Some of these results are doubtful; see the notes after them.", "substrate": {"formula": "FeP2", "space_group": "Pnnm", "lattice_lengths_A": [4.918, 5.621, 2.711], "face": "(010)", "cells_in_the_ending": 1, "outer_planes_before_relaxing": "P, Fe at 0.7 Å, P at 1.5 Å, P at 2.8 Å", "on_the_relaxed_bare_face": "each element's outermost atom lies at a depth of 0.0 Å for P and 0.9 Å for Fe", "hse06_gap_eV": 1.53, "r2scan_rvv10_gap_without_spin_orbit_coupling_eV": 0.68, "spin_orbit_coupling_included": false, "bare_ionisation_energy_eV": 6.47, "bare_electron_affinity_eV": 4.94}, "film": {"formula": "Bi2Se3", "space_group": "R-3m", "lattice_lengths_A": [4.148, 4.148, 29.205], "face": "(0001)", "cells_in_the_ending": 1, "outer_planes_before_relaxing": "Se, Bi at 1.6 Å", "on_the_relaxed_bare_face": "each element's outermost atom lies at a depth of 0.0 Å for Se and 1.5 Å for Bi", "note": "The lattice lengths are the unstrained crystal's, and the bare levels the strained film's.", "hse06_gap_eV": null, "r2scan_rvv10_gap_without_spin_orbit_coupling_eV": 0.57, "spin_orbit_coupling_included": true, "bare_ionisation_energy_eV": null, "bare_electron_affinity_eV": null}, "fit": "6 cells of Bi₂Se₃(0001) on 7 of FeP₂(010), with [10-10] along [10-2], in 93.3 Å² and 258 atoms; the film is strained by +4.6% and −0.2% in the plane and −2.1% along its normal", "values": {"valence_offset_eV": null, "conduction_offset_eV": null, "work_of_separation_J_per_m2": 0.55, "shortest_distance_across_A": 2.29, "interface_dipole_eV": -0.17, "alignment": null}, "standard_errors": {}, "definitions": {"valence_offset_eV": "The film's valence edge less the substrate's.", "conduction_offset_eV": "The film's conduction edge less the substrate's.", "work_of_separation_J_per_m2": "The energy to part the interface into two relaxed slabs, with the film still strained.", "shortest_distance_across_A": "The shortest distance between an atom of the substrate and one of the film.", "interface_dipole_eV": "How far joining raises the film's levels against the substrate's, from where a common vacuum level puts them."}, "search": ["the learned potential PET-MAD, with D3's dispersion, relaxed 32 placings, and has a work of separation of 0.77 J/m² for this one", "FeP₂ ends, before relaxing and in one cell of its face, in P, Fe at 0.7 Å, P at 1.5 Å, P at 2.8 Å", "Bi₂Se₃ ends, before relaxing and in one cell of its face, in Se, Bi at 1.6 Å"], "other_endings": [], "bonding": "shortest distance across 2.29 Å (Se–P, the film's atom first); contacts within 1.17 times their covalent radii and 0.7 Å of both atoms' shortest: Se–P 2.1 per nm² at 2.29–2.31 Å, Se–Fe 4.3 per nm² at 2.54–2.66 Å, Bi–P 4.3 per nm² at 2.72–2.74 Å", "structure": {"cell_A": [[-5.422, 4.918, 0.0], [-8.132, -9.836, 0.0], [0.0, 0.0, 64.0]], "symbols": "P Fe P P Fe P P Fe P P Fe P P Fe P P Fe P P Fe P P Fe P P Fe P P Fe P P Fe P P Fe P P Fe P P Fe P P Fe P P Fe P P Fe P P Fe P P Fe P P Fe P P Fe P P Fe P P Fe P P Fe P P Fe P P Fe P P Fe P P Fe P P Fe P P Fe P P Fe P P Fe P P Fe P P Fe P P Fe P P Fe P P Fe P P Fe P P Fe P P Fe P P Fe P P Fe P P Fe P P Fe P P Fe P P Fe P P Fe P P Fe P P Fe P P Fe P P Fe P P Fe P P Fe P P Fe P P Fe P P Fe P Se Bi Se Bi Se Se Bi Se Bi Se Se Bi Se Bi Se Se Bi Se Bi Se Se Bi Se Bi Se Se Bi Se Bi Se Se Bi Se Bi Se Se Bi Se Bi Se Se Bi Se Bi Se Se Bi Se Bi Se Se Bi Se Bi Se Se Bi Se Bi Se Se Bi Se Bi Se Se Bi Se Bi Se Se Bi Se Bi Se Se Bi Se Bi Se Se Bi Se Bi Se Se Bi Se Bi Se", "substrate_atoms": 168, "positions_from_the_learned_potential_A": [[-5.42, -5.73, 7.58], [-9.49, -2.38, 8.41], [-10.84, -4.02, 9.02], [-9.49, -1.61, 10.39], [-10.84, -4.91, 11.11], [-9.49, -3.31, 11.84], [-5.42, -5.76, 13.16], [-9.49, -2.46, 13.9], [-10.84, -4.08, 14.63], [-9.49, -1.62, 15.97], [-10.84, -4.92, 16.71], [-9.49, -3.3, 17.44], [-5.42, -5.76, 18.78], [-9.49, -2.46, 19.52], [-10.84, -4.08, 20.25], [-9.49, -1.62, 21.6], [-10.84, -4.92, 22.33], [-9.49, -3.3, 23.06], [-5.41, -5.77, 24.4], [-9.48, -2.46, 25.17], [-10.85, -4.09, 25.81], [-9.47, -1.55, 27.28], [-10.86, -4.9, 27.79], [-9.5, -3.37, 28.55], [-8.13, -0.81, 7.58], [-6.78, -2.38, 8.41], [-8.13, -4.02, 9.02], [-6.78, -1.61, 10.39], [-8.13, -4.91, 11.11], [-6.78, -3.31, 11.84], [-8.13, -0.84, 13.16], [-6.78, -2.46, 13.9], [-8.13, -4.08, 14.63], [-6.78, -1.62, 15.97], [-8.13, -4.92, 16.71], [-6.78, -3.3, 17.44], [-8.13, -0.84, 18.78], [-6.78, -2.46, 19.52], [-8.13, -4.08, 20.25], [-6.78, -1.62, 21.6], [-8.13, -4.92, 22.33], [-6.78, -3.3, 23.06], [-8.14, -0.84, 24.41], [-6.78, -2.45, 25.13], [-8.11, -4.08, 25.83], [-6.79, -1.55, 27.16], [-8.11, -4.87, 27.82], [-6.79, -3.22, 28.55], [-2.71, -0.81, 7.58], [-6.78, 2.54, 8.41], [-8.13, 0.9, 9.02], [-1.36, -1.61, 10.39], [-8.13, 0.01, 11.11], [-6.78, 1.61, 11.84], [-2.71, -0.84, 13.16], [-6.78, 2.46, 13.9], [-8.13, 0.84, 14.63], [-1.36, -1.62, 15.97], [-8.13, 0.0, 16.71], [-6.78, 1.62, 17.44], [-2.71, -0.84, 18.78], [-6.78, 2.46, 19.52], [-8.13, 0.84, 20.25], [-1.36, -1.62, 21.6], [-8.13, 0.0, 22.33], [-6.78, 1.62, 23.06], [-2.72, -0.84, 24.4], [-6.79, 2.47, 25.14], [-8.14, 0.85, 25.88], [-1.37, -1.54, 27.18], [-8.1, 0.1, 27.97], [-6.72, 1.74, 28.6], [-5.42, -0.81, 7.58], [-4.07, -2.38, 8.41], [-5.42, -4.02, 9.02], [-4.07, -1.61, 10.39], [-5.42, -4.91, 11.11], [-4.07, -3.31, 11.84], [-5.42, -0.84, 13.16], [-4.07, -2.46, 13.9], [-5.42, -4.08, 14.63], [-4.07, -1.62, 15.97], [-5.42, -4.92, 16.71], [-4.07, -3.3, 17.44], [-5.42, -0.84, 18.78], [-4.07, -2.46, 19.52], [-5.42, -4.08, 20.25], [-4.07, -1.62, 21.6], [-5.42, -4.92, 22.33], [-4.07, -3.3, 23.06], [-5.42, -0.85, 24.38], [-4.07, -2.46, 25.14], [-5.41, -4.08, 25.85], [-4.1, -1.56, 27.18], [-5.44, -4.87, 27.9], [-4.12, -3.22, 28.6], [-5.42, 4.11, 7.58], [-4.07, 2.54, 8.41], [-5.42, 0.9, 9.02], [-4.07, 3.31, 10.39], [-5.42, 0.01, 11.11], [-4.07, 1.61, 11.84], [-5.42, 4.08, 13.16], [-4.07, 2.46, 13.9], [-5.42, 0.84, 14.63], [-4.07, 3.3, 15.97], [-5.42, 0.0, 16.71], [-4.07, 1.62, 17.44], [-5.42, 4.08, 18.78], [-4.07, 2.46, 19.52], [-5.42, 0.84, 20.25], [-4.07, 3.3, 21.6], [-5.42, 0.0, 22.33], [-4.07, 1.62, 23.06], [-5.43, 4.07, 24.39], [-4.07, 2.45, 25.11], [-5.43, 0.85, 25.81], [-4.07, 3.32, 27.12], [-5.44, 0.08, 27.81], [-4.16, 1.7, 28.59], [-10.84, -5.73, 7.58], [-9.49, -7.3, 8.41], [-2.71, 0.9, 9.02], [-9.49, -6.53, 10.39], [-2.71, 0.01, 11.11], [-9.49, -8.23, 11.84], [-10.84, -5.76, 13.16], [-9.49, -7.38, 13.9], [-2.71, 0.84, 14.63], [-9.49, -6.54, 15.97], [-2.71, 0.0, 16.71], [-9.49, -8.22, 17.44], [-10.84, -5.76, 18.78], [-9.49, -7.38, 19.52], [-2.71, 0.84, 20.25], [-9.49, -6.54, 21.6], [-2.71, 0.0, 22.33], [-9.49, -8.22, 23.06], [-10.84, -5.78, 24.37], [-9.48, -7.39, 25.11], [-2.72, 0.84, 25.85], [-9.47, -6.48, 27.1], [-2.75, 0.08, 27.94], [-9.47, -8.18, 28.46], [-8.13, -5.73, 7.58], [-6.78, -7.3, 8.41], [-8.13, -8.94, 9.02], [-6.78, -6.53, 10.39], [-8.13, -9.83, 11.11], [-12.2, -3.31, 11.84], [-8.13, -5.76, 13.16], [-6.78, -7.38, 13.9], [-8.13, -9.0, 14.63], [-6.78, -6.54, 15.97], [0.0, 0.0, 16.71], [-12.2, -3.3, 17.44], [-8.13, -5.76, 18.78], [-6.78, -7.38, 19.52], [-8.13, -9.0, 20.25], [-6.78, -6.54, 21.6], [0.0, 0.0, 22.33], [-12.2, -3.3, 23.06], [-8.12, -5.77, 24.38], [-6.77, -7.38, 25.13], [-8.14, -9.0, 25.83], [-6.76, -6.5, 27.19], [-13.52, -4.88, 27.89], [-12.13, -3.29, 28.57], [-5.04, 0.6, 56.42], [-6.83, 2.26, 54.94], [-7.26, -0.16, 53.03], [-3.62, -3.39, 51.16], [-6.77, 2.36, 49.65], [-7.26, -0.16, 46.94], [-3.63, -3.42, 45.42], [-6.79, 2.33, 43.52], [-7.23, -0.11, 41.63], [-3.6, -3.38, 40.12], [-6.8, 2.3, 37.41], [-7.24, -0.14, 35.9], [-3.58, -3.36, 33.96], [-6.74, 2.49, 31.22], [-7.47, -0.33, 30.42], [-10.46, -5.96, 56.42], [-12.25, -4.3, 54.94], [-4.55, 3.12, 53.03], [-0.91, -0.11, 51.16], [-12.19, -4.19, 49.65], [-4.55, 3.12, 46.94], [-0.92, -0.14, 45.42], [-12.21, -4.22, 43.52], [-4.52, 3.16, 41.63], [-0.89, -0.1, 40.12], [-12.23, -4.26, 37.41], [-4.53, 3.14, 35.9], [-0.91, 0.08, 33.8], [-6.98, -8.17, 31.25], [-4.71, 4.1, 30.18], [-0.98, -0.22, 56.42], [-2.77, 1.44, 54.94], [-3.2, -0.98, 53.03], [-4.98, 0.71, 51.16], [-2.7, 1.54, 49.65], [-3.19, -0.98, 46.94], [-4.99, 0.68, 45.42], [-2.72, 1.51, 43.52], [-3.17, -0.93, 41.63], [-4.96, 0.72, 40.12], [-2.74, 1.48, 37.41], [-3.18, -0.96, 35.9], [-5.02, 0.71, 34.07], [-2.86, 1.45, 32.47], [-3.15, -0.56, 30.41], [-7.75, -2.68, 56.42], [-9.54, -1.02, 54.94], [-9.97, -3.44, 53.03], [-6.33, -6.67, 51.16], [-9.48, -0.92, 49.65], [-9.97, -3.44, 46.94], [-6.34, -6.7, 45.42], [-9.5, -0.95, 43.52], [-9.94, -3.39, 41.63], [-6.32, -6.65, 40.12], [-9.52, -0.98, 37.41], [-9.95, -3.42, 35.9], [-6.28, -6.62, 34.15], [-9.34, -0.8, 32.43], [-9.52, -3.27, 30.86], [-6.4, -6.78, 56.42], [-8.19, -5.12, 54.94], [-8.62, -7.54, 53.03], [-10.4, -5.85, 51.16], [-8.12, -5.01, 49.65], [-8.61, -7.53, 46.94], [-10.41, -5.88, 45.42], [-8.14, -5.04, 43.52], [-8.59, -7.49, 41.63], [-10.38, -5.83, 40.12], [-8.16, -5.08, 37.41], [-8.6, -7.52, 35.9], [-10.43, -5.77, 33.96], [-8.1, -5.03, 32.58], [-9.41, -6.98, 30.39], [-3.69, -3.5, 56.42], [-5.48, -1.84, 54.94], [-5.91, -4.26, 53.03], [-7.69, -2.57, 51.16], [-5.41, -1.74, 49.65], [-5.9, -4.26, 46.94], [-7.7, -2.6, 45.42], [-5.43, -1.77, 43.52], [-5.88, -4.21, 41.63], [-7.67, -2.56, 40.12], [-5.45, -1.8, 37.41], [-5.89, -4.24, 35.9], [-7.56, -2.68, 33.96], [-5.5, -2.36, 30.81], [-5.9, -5.3, 30.44]], "relaxed_positions_A": [[-5.42, -5.73, 7.58], [-9.49, -2.38, 8.41], [-10.84, -4.02, 9.02], [-9.49, -1.61, 10.39], [-10.84, -4.91, 11.11], [-9.49, -3.31, 11.84], [-5.42, -5.76, 13.16], [-9.49, -2.46, 13.9], [-10.84, -4.08, 14.63], [-9.49, -1.62, 15.97], [-10.84, -4.92, 16.71], [-9.49, -3.3, 17.44], [-5.42, -5.76, 18.78], [-9.49, -2.46, 19.52], [-10.84, -4.08, 20.25], [-9.49, -1.62, 21.6], [-10.84, -4.92, 22.33], [-9.49, -3.3, 23.06], [-5.42, -5.77, 24.41], [-9.49, -2.47, 25.18], [-10.84, -4.09, 25.84], [-9.48, -1.52, 27.3], [-10.83, -4.93, 27.84], [-9.48, -3.39, 28.54], [-8.13, -0.81, 7.58], [-6.78, -2.38, 8.41], [-8.13, -4.02, 9.02], [-6.78, -1.61, 10.39], [-8.13, -4.91, 11.11], [-6.78, -3.31, 11.84], [-8.13, -0.84, 13.16], [-6.78, -2.46, 13.9], [-8.13, -4.08, 14.63], [-6.78, -1.62, 15.97], [-8.13, -4.92, 16.71], [-6.78, -3.3, 17.44], [-8.13, -0.84, 18.78], [-6.78, -2.46, 19.52], [-8.13, -4.08, 20.25], [-6.78, -1.62, 21.6], [-8.13, -4.92, 22.33], [-6.78, -3.3, 23.06], [-8.13, -0.84, 24.42], [-6.79, -2.46, 25.14], [-8.12, -4.08, 25.84], [-6.79, -1.57, 27.18], [-8.16, -4.91, 27.84], [-6.78, -3.22, 28.61], [-2.71, -0.81, 7.58], [-6.78, 2.54, 8.41], [-8.13, 0.9, 9.02], [-1.36, -1.61, 10.39], [-8.13, 0.01, 11.11], [-6.78, 1.61, 11.84], [-2.71, -0.84, 13.16], [-6.78, 2.46, 13.9], [-8.13, 0.84, 14.63], [-1.36, -1.62, 15.97], [-8.13, 0.0, 16.71], [-6.78, 1.62, 17.44], [-2.71, -0.84, 18.78], [-6.78, 2.46, 19.52], [-8.13, 0.84, 20.25], [-1.36, -1.62, 21.6], [-8.13, 0.0, 22.33], [-6.78, 1.62, 23.06], [-2.72, -0.85, 24.4], [-6.78, 2.46, 25.15], [-8.13, 0.85, 25.9], [-1.35, -1.54, 27.2], [-8.06, 0.07, 27.98], [-6.7, 1.69, 28.59], [-5.42, -0.81, 7.58], [-4.07, -2.38, 8.41], [-5.42, -4.02, 9.02], [-4.07, -1.61, 10.39], [-5.42, -4.91, 11.11], [-4.07, -3.31, 11.84], [-5.42, -0.84, 13.16], [-4.07, -2.46, 13.9], [-5.42, -4.08, 14.63], [-4.07, -1.62, 15.97], [-5.42, -4.92, 16.71], [-4.07, -3.3, 17.44], [-5.42, -0.84, 18.78], [-4.07, -2.46, 19.52], [-5.42, -4.08, 20.25], [-4.07, -1.62, 21.6], [-5.42, -4.92, 22.33], [-4.07, -3.3, 23.06], [-5.42, -0.86, 24.38], [-4.06, -2.47, 25.15], [-5.42, -4.07, 25.88], [-4.08, -1.6, 27.2], [-5.49, -4.84, 27.93], [-4.1, -3.25, 28.66], [-5.42, 4.11, 7.58], [-4.07, 2.54, 8.41], [-5.42, 0.9, 9.02], [-4.07, 3.31, 10.39], [-5.42, 0.01, 11.11], [-4.07, 1.61, 11.84], [-5.42, 4.08, 13.16], [-4.07, 2.46, 13.9], [-5.42, 0.84, 14.63], [-4.07, 3.3, 15.97], [-5.42, 0.0, 16.71], [-4.07, 1.62, 17.44], [-5.42, 4.08, 18.78], [-4.07, 2.46, 19.52], [-5.42, 0.84, 20.25], [-4.07, 3.3, 21.6], [-5.42, 0.0, 22.33], [-4.07, 1.62, 23.06], [-5.42, 4.06, 24.39], [-4.07, 2.45, 25.12], [-5.42, 0.84, 25.83], [-4.08, 3.28, 27.18], [-5.41, 0.04, 27.82], [-4.14, 1.62, 28.7], [-10.84, -5.73, 7.58], [-9.49, -7.3, 8.41], [-2.71, 0.9, 9.02], [-9.49, -6.53, 10.39], [-2.71, 0.01, 11.11], [-9.49, -8.23, 11.84], [-10.84, -5.76, 13.16], [-9.49, -7.38, 13.9], [-2.71, 0.84, 14.63], [-9.49, -6.54, 15.97], [-2.71, 0.0, 16.71], [-9.49, -8.22, 17.44], [-10.84, -5.76, 18.78], [-9.49, -7.38, 19.52], [-2.71, 0.84, 20.25], [-9.49, -6.54, 21.6], [-2.71, 0.0, 22.33], [-9.49, -8.22, 23.06], [-10.85, -5.78, 24.38], [-9.48, -7.39, 25.12], [-2.73, 0.84, 25.87], [-9.47, -6.51, 27.12], [-2.74, 0.05, 27.95], [-9.48, -8.22, 28.47], [-8.13, -5.73, 7.58], [-6.78, -7.3, 8.41], [-8.13, -8.94, 9.02], [-6.78, -6.53, 10.39], [-8.13, -9.83, 11.11], [-12.2, -3.31, 11.84], [-8.13, -5.76, 13.16], [-6.78, -7.38, 13.9], [-8.13, -9.0, 14.63], [-6.78, -6.54, 15.97], [0.0, 0.0, 16.71], [-12.2, -3.3, 17.44], [-8.13, -5.76, 18.78], [-6.78, -7.38, 19.52], [-8.13, -9.0, 20.25], [-6.78, -6.54, 21.6], [0.0, 0.0, 22.33], [-12.2, -3.3, 23.06], [-8.12, -5.78, 24.39], [-6.77, -7.39, 25.15], [-8.12, -9.0, 25.86], [-6.74, -6.5, 27.21], [-13.5, -4.86, 27.93], [-12.14, -3.3, 28.58], [-5.07, 0.62, 56.47], [-6.85, 2.28, 54.98], [-7.28, -0.14, 53.08], [-3.64, -3.37, 51.2], [-6.79, 2.38, 49.69], [-7.28, -0.13, 46.98], [-3.65, -3.4, 45.47], [-6.81, 2.35, 43.57], [-7.26, -0.09, 41.67], [-3.63, -3.35, 40.16], [-6.83, 2.32, 37.45], [-7.27, -0.12, 35.94], [-3.6, -3.34, 34.0], [-6.7, 2.41, 31.2], [-7.54, -0.34, 30.46], [-10.49, -5.94, 56.47], [-12.28, -4.28, 54.98], [-4.57, 3.14, 53.08], [-0.93, -0.09, 51.2], [-12.21, -4.17, 49.69], [-4.57, 3.14, 46.98], [-0.94, -0.12, 45.47], [-12.23, -4.2, 43.57], [-4.55, 3.19, 41.67], [-0.92, -0.07, 40.16], [-12.25, -4.23, 37.45], [-4.56, 3.16, 35.94], [-0.93, 0.14, 33.81], [-6.99, -8.18, 31.29], [-4.67, 4.11, 30.21], [-1.0, -0.2, 56.47], [-2.79, 1.46, 54.98], [-3.22, -0.96, 53.08], [-5.0, 0.73, 51.2], [-2.72, 1.57, 49.69], [-3.21, -0.95, 46.98], [-5.01, 0.7, 45.47], [-2.74, 1.54, 43.57], [-3.19, -0.91, 41.67], [-4.98, 0.75, 40.16], [-2.76, 1.5, 37.45], [-3.2, -0.94, 35.94], [-5.03, 0.74, 34.12], [-2.88, 1.49, 32.49], [-3.06, -0.57, 30.43], [-7.78, -2.66, 56.47], [-9.57, -1.0, 54.98], [-10.0, -3.42, 53.08], [-6.35, -6.65, 51.2], [-9.5, -0.89, 49.69], [-9.99, -3.41, 46.98], [-6.36, -6.68, 45.47], [-9.52, -0.92, 43.57], [-9.97, -3.37, 41.67], [-6.34, -6.63, 40.16], [-9.54, -0.95, 37.45], [-9.98, -3.4, 35.94], [-6.31, -6.59, 34.21], [-9.36, -0.76, 32.48], [-9.51, -3.26, 30.83], [-6.42, -6.76, 56.47], [-8.21, -5.1, 54.98], [-8.64, -7.52, 53.08], [-10.42, -5.83, 51.2], [-8.14, -4.99, 49.69], [-8.63, -7.51, 46.98], [-10.43, -5.86, 45.47], [-8.16, -5.02, 43.57], [-8.61, -7.47, 41.67], [-10.4, -5.81, 40.16], [-8.18, -5.05, 37.45], [-8.62, -7.49, 35.94], [-10.46, -5.75, 33.99], [-8.09, -5.02, 32.58], [-9.39, -6.98, 30.41], [-3.71, -3.48, 56.47], [-5.5, -1.82, 54.98], [-5.93, -4.24, 53.08], [-7.71, -2.55, 51.2], [-5.43, -1.71, 49.69], [-5.92, -4.23, 46.98], [-7.72, -2.58, 45.47], [-5.45, -1.74, 43.57], [-5.9, -4.19, 41.67], [-7.69, -2.53, 40.16], [-5.47, -1.77, 37.45], [-5.91, -4.22, 35.94], [-7.6, -2.65, 34.01], [-5.45, -2.29, 30.82], [-5.92, -5.25, 30.52]], "largest_force_eV_per_A": 0.044}, "notes_on_the_results": {"warnings": ["Alone, the slab of FeP₂ has states deep in its gap, as a face that isn't fully reconstructed does. Its bare levels, the dipole and the work may therefore be far from a real surface's, and so may the line-up where the crystals hardly bond.", "The slab of Bi₂Se₃ carries a field. The values are less sure for that.", "Over the whole zone, and with spin–orbit coupling, HSE06 leaves Bi₂Se₃ next to no gap, so it has no band edges to line up.", "The joined cell has next to no gap in r²SCAN, so the offsets depend on how the states there are filled.", "The joined cell has rearranged, moving an atom of Bi in Bi₂Se₃ by 1.4 Å, and another search could end elsewhere.", "The crystals have begun to react or mix, and the values include that. These atoms have lost at least half of their shortest bonds to their own crystal, and are bonded to the other: 2 Bi of Bi₂Se₃ (from Se to P).", "The comparison with measurements had no search of the whole zone, and took every spin–orbit shift from r²SCAN, so it doesn't test how the edges of FeP₂ are found here."], "why_null": "Values of hse06_gap_eV, bare_ionisation_energy_eV, bare_electron_affinity_eV, valence_offset_eV, conduction_offset_eV and alignment that aren't known to be sound are left out."}, "run_times": ["structure search with the learned potential PET-MAD and D3 (258 atoms): 390 s on 16 vCPUs (AMD EPYC).", "r²SCAN+rVV10 potentials and edges of a bulk crystal in our DFT code, 2 runs (5 to 6 atoms): 7 to 10 s each on 16 vCPUs (AMD EPYC, Intel Xeon).", "HSE06 band edges of a bulk crystal in our DFT code, 2 runs (5 to 6 atoms): 6 to 9 s each on 16 vCPUs (AMD EPYC).", "r²SCAN+rVV10 relaxation of a slab in our DFT code, 3 runs (90 to 258 atoms): 104 to 2,314 s each on 16 vCPUs (AMD EPYC, Intel Xeon).", "r²SCAN+rVV10 single point of a slab in our DFT code (258 atoms): 184 s on 60 vCPUs (Intel Xeon).", "r²SCAN+rVV10 single point of a slab in our DFT code, 2 runs (90 to 168 atoms): 210 to 230 s each on 16 vCPUs (Intel Xeon).", "HSE06 band edges of FeP₂, at listed points and over the zone, in our DFT code (6 atoms): 11 s on 16 vCPUs (AMD EPYC).", "HSE06 band edges of Bi₂Se₃, at listed points and over the zone, in our DFT code (5 atoms): 15 s on 16 vCPUs (AMD EPYC).", "HSE06 band edges of Bi₂Se₃ over the zone, without and with spin–orbit coupling, each started from r²SCAN, in our DFT code (5 atoms): 351 s on 16 vCPUs (Intel Xeon)."]}